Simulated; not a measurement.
{"formula": "La3BC3", "space_group": "Cmcm", "property": "plasma frequency and Fermi velocity", "method": {"name": "r²SCAN", "program": "The DFT code and BoltzTraP2 26.3.1", "known_error": "In our tests on 28 metals, its plasma frequencies missed the measured ones by 13% in the median and were mostly too high, most of all in the magnets Fe and FeSn, at 1.7 and 2.6 times the measured."}, "notes": ["BoltzTraP2 interpolated the bands from 964 irreducible k-points. The sums over the Fermi surface are at 300 K, without spin–orbit coupling. The plasma frequency is Drude's, unscreened. All electrons are taken to have one mean free path λ, which isn't calculated. Correlations that make electrons heavier are left out."], "caution": "Some of these results are doubtful; see the notes after them.", "structure": {"cell": {"a": 5.536, "b": 5.822, "c": 16.04}, "sites": [["La", "4c", 0, 0.1102, 0.25], ["La", "8f", 0, 0.3957, 0.5967], ["B", "4a", 0, 0, 0], ["C", "4c", 0, 0.6735, 0.25], ["C", "8f", 0, 0.1299, 0.0775]], "relaxed_in": "r²SCAN", "starting_structure": "a guess, made by putting other elements into another crystal's structure, and relaxing or resizing it with learned potentials"}, "values": {"plasma_frequency_eV": 0.4, "rms_fermi_velocity_1e5_m_per_s": 1.83, "resistivity_times_mean_free_path_1e-16_ohm_m2": 603, "lowest_plasma_frequency_eV": 0.19, "highest_plasma_frequency_eV": 0.52, "resistivity_times_mean_free_path_along_best_axis_1e-16_ohm_m2": 350, "resistivity_times_mean_free_path_along_worst_axis_1e-16_ohm_m2": null}, "ground_state": {"method": "r²SCAN", "program": "dft", "energy_above_hull_meV_per_atom": 37, "magnetic_order": "none"}, "notes_on_the_results": {"notes": ["The plasma frequency is 0.52 eV along c, 0.42 along a and 0.19 along b, with a root mean square of 0.40. On their own k-mesh, these sums have 0.034 states per eV and atom at the Fermi level.", "The resistivity times λ is 350 × 10⁻¹⁶ Ω m² along c, 602 along a and 2200 along b, with a harmonic mean of 603. A product of over 999 isn't given as a value, since it is only rough, and the k-mesh's noise can make it far too low.", "A plasma frequency under 0.2 eV may be mostly the k-mesh's noise.", "In this method it has few carriers, whose number rests on a slight overlap of the bands, so these figures are only rough.", "The remaining notes are on the crystal's structure and ground state.", "The crystal's relaxation moved far from the starting structure.", "The ground state's bands, in r²SCAN, touch or overlap only slightly, and that functional can close a real gap."]}, "run_times": {"this_property": ["r²SCAN single point with band energies, 7 runs (14 atoms, 196 k-points): from 13 s (bands at 68 k-points) to 34 s (bands at 964 k-points) on 16 vCPUs (AMD EPYC), summing to 2.3 min.", "BoltzTraP2, band interpolation and Boltzmann transport, 4 runs (14 atoms, 8 bands): from 2 s (68 irreducible k-points) to 6 s (964 irreducible k-points) on 4 vCPUs (AMD EPYC), summing to 13 s.", "Together these used 38 vCPU-minutes."]}}